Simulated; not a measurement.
{"formula": "V12Si3P", "space_group": "Pmmm", "property": "magnetic ground state among collinear orders", "method": {"name": "r²SCAN", "program": "dft", "known_error": "On metals of V to Ni other than oxides and halides in our tests, it told rightly whether a magnet has a net moment or is an antiferromagnet in 82 of 96, made strong magnets' net moments 14% too large on average, and gave moments to 13 of 22 that have no magnetic order. Its competing phases and elements may have used any of our builds. Put on one zero, their energies agreed within 0.13 meV per atom in nine of ten, but about one magnetic run in fifty ended in another state."}, "notes": ["The moments are spins alone, and a site's is that within a sphere whose radius is about 0.4 of its atom's shortest bond.", "A label such as V1 counts that element's sites, in the structure's order.", "Moments that are too large can reverse the polarisation's sign, as they do in iron.", "In our tests r²SCAN made most magnetic metals' net moments too large, a few by over half. A weak moment can be several times too large, and even a large one may not be real."], "caution": "Some of these results are doubtful; see the notes after them.", "values": {"magnetic_order": "ferromagnetic", "kind_of_order_is_decided_in_this_method": false, "net_moment_μB_per_formula_unit": 1.74, "magnetisation_T": 0.1, "site_moments_μB": {"V1": 0.12, "V2": 0.09, "V3": 0.13, "V4": 0.07, "V5": 0.11}, "spin_polarisation_at_fermi_level_percent": -28, "list_of_orders": [{"order": "parallel spins", "energy_meV_per_magnetic_atom": 0}, {"order": "no moments", "energy_meV_per_magnetic_atom": 1.8}]}, "structure": {"cell": {"a": 4.658, "b": 4.657, "c": 9.323}, "sites": [["V", "2i", 0.2505, 0, 0], ["V", "2j", 0.2528, 0, 0.5], ["V", "2r", 0, 0.5, 0.1247], ["V", "2r", 0, 0.5, 0.3771], ["V", "4v", 0.5, 0.2525, 0.2527], ["Si", "1f", 0.5, 0.5, 0], ["Si", "2q", 0, 0, 0.2504], ["P", "1h", 0.5, 0.5, 0.5]], "relaxed_in": "r²SCAN", "starting_structure": "a guess, made by putting other elements into another crystal's structure, and relaxing or resizing it with learned potentials"}, "ground_state": {"method": "r²SCAN", "program": "dft", "energy_above_hull_meV_per_atom": 5}, "notes_on_the_results": {"notes": ["By their coarse meshes of k-points, the list's energies can be several meV off.", "The polarisation is averaged over about 0.1 eV, and is negative since it favours the minority spin.", "The magnetic order is undecided, since the lowest states are too close to rank with confidence. One of them has no moments, and the values are for another. DFT often gives a metal weak moments that the real one lacks, so this one's may not be real.", "This is the lowest state found from 11 collinear starts. The list's distances and energies, per V, are from rougher runs with fewer k-points, on the structure relaxed from parallel spins. With the full k-points, and relaxed only where that promised a gain, the best other state lies 1.5 meV per V higher."]}}